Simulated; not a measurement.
{"material": "amorphous Si₉₂Sc₈ oxynitride with 40% N", "family": "silicate, aluminate and oxynitride glasses", "design": {"Al": 0, "Mg": 0, "Sr": 0, "La": 0, "Y": 0, "Sc": 8, "Ta": 0, "Ti": 0, "nitrogen": 40}, "nominal_atomic_percent": {"Si": 34.94, "Sc": 3.04, "O": 37.22, "N": 24.81}, "method": "One small cell of this glass, which a learned potential quenched from the melt. r²SCAN in the DFT code relaxed the atoms without spin, in a cell whose volume the potential had set, and HSE06 was run on the result. A gap lies between a cell's highest filled and lowest empty levels at Γ, so tail and defect states count. The formation energy is from the elements' crystals and O₂ and N₂ molecules, with no correction. The quench is many orders of magnitude faster than any real melt's, and the glass has no hydrogen or pores, so a deposited film may be denser or lighter. This composition may crystallise, unmix or lose nitrogen when it is really melted.", "check_against_measurements": "None of these values has been checked against measurements.", "atoms_in_the_cell": {"N": 20, "O": 31, "Sc": 2, "Si": 29}, "shows_crystalline_order": false, "formation_energy_ev_per_atom": -2.104, "r2scan_gap_ev": 3.911, "hse06_gap_ev": 4.992, "relaxation": {"converged": true, "steps": 6, "energy_change_ev": -0.101, "largest_force_left_ev_per_angstrom": 0.048}, "structure_from_the_learned_potential": {"cubic_cell_side_angstrom": 10.099, "positions_angstrom": {"N": [[2.783, 5.796, 2.375], [2.605, 0.359, 6.696], [2.625, 3.401, 1.672], [6.789, 2.565, 3.851], [1.174, 9.573, 8.898], [1.872, 6.527, 5.106], [7.49, 0.624, 5.575], [5.863, 9.694, 3.596], [8.163, 4.231, 2.659], [1.332, 4.235, 6.863], [2.556, 2.642, 9.102], [5.83, 6.601, 8.971], [6.55, 0.895, 1.153], [5.402, 8.961, 0.603], [8.186, 6.338, 0.664], [4.813, 0.988, 8.579], [9.339, 2.675, 5.019], [4.47, 7.162, 4.525], [9.196, 6.811, 5.6], [1.025, 6.815, 7.735]], "O": [[8.877, 1.698, 2.319], [7.842, 4.931, 8.447], [3.48, 7.039, 0.255], [1.83, 5.089, 9.672], [4.942, 9.358, 6.247], [1.959, 2.391, 4.909], [0.268, 4.751, 1.478], [9.011, 0.546, 0.01], [3.885, 1.174, 0.934], [6.444, 5.39, 4.041], [8.43, 7.43, 8.205], [3.746, 4.584, 4.251], [7.837, 8.631, 2.065], [10.001, 8.978, 6.649], [5.249, 4.113, 2.116], [5.816, 5.462, 6.528], [10.001, 3.376, 8.987], [3.864, 8.56, 8.498], [6.67, 7.749, 5.295], [9.765, 9.127, 3.683], [3.836, 2.772, 6.757], [10.067, 1.273, 6.985], [7.932, 2.582, 7.46], [7.791, 2.882, 0.017], [0.328, 8.654, 1.103], [3.488, 5.866, 7.456], [1.278, 1.117, 0.976], [9.662, 6.698, 2.912], [0.492, 4.633, 4.257], [4.54, 1.425, 4.812], [4.987, 3.957, 8.644]], "Sc": [[8.479, 8.888, 5.138], [1.905, 7.627, 9.361]], "Si": [[8.398, 3.463, 8.734], [0.419, 10.082, 0.188], [0.223, 6.219, 4.538], [8.075, 1.549, 0.887], [3.714, 4.278, 2.624], [3.203, 1.721, 5.703], [1.389, 3.836, 8.591], [0.962, 0.024, 7.323], [2.555, 2.05, 0.644], [9.408, 8.316, 2.36], [9.674, 7.362, 7.132], [5.851, 6.293, 5.175], [4.044, 9.864, 7.52], [8.621, 1.718, 6.265], [8.506, 2.755, 3.509], [4.769, 7.729, 9.717], [7.61, 6.37, 9.212], [6.531, 4.089, 3.118], [1.83, 4.877, 1.234], [5.015, 5.447, 7.944], [6.429, 9.446, 1.943], [1.995, 5.872, 6.747], [3.146, 6.168, 4.033], [5.17, 0.549, 0.16], [0.772, 3.437, 5.356], [5.293, 8.635, 4.833], [8.945, 5.425, 1.763], [4.109, 2.603, 8.327], [6.16, 1.135, 4.522]]}}, "structure_relaxed_by_dft": {"cubic_cell_side_angstrom": 10.099, "positions_angstrom": {"N": [[2.744, 5.774, 2.376], [2.601, 0.36, 6.702], [2.629, 3.395, 1.654], [6.771, 2.559, 3.84], [1.164, 9.591, 8.919], [1.871, 6.531, 5.099], [7.488, 0.64, 5.576], [5.851, 9.7, 3.592], [8.147, 4.221, 2.654], [1.342, 4.258, 6.862], [2.554, 2.614, 9.09], [5.847, 6.597, 8.967], [6.557, 0.903, 1.149], [5.406, 8.955, 0.591], [8.199, 6.339, 0.66], [4.818, 0.99, 8.558], [9.324, 2.693, 5.039], [4.476, 7.146, 4.496], [9.217, 6.79, 5.64], [1.077, 6.862, 7.749]], "O": [[8.881, 1.698, 2.338], [7.876, 4.937, 8.442], [3.479, 7.026, 0.219], [1.81, 5.066, 9.666], [4.928, 9.346, 6.219], [1.939, 2.393, 4.916], [0.255, 4.731, 1.473], [9.013, 0.563, 0.027], [3.909, 1.177, 0.914], [6.455, 5.397, 4.02], [8.468, 7.436, 8.238], [3.772, 4.597, 4.231], [7.826, 8.646, 2.079], [9.992, 8.984, 6.67], [5.236, 4.095, 2.104], [5.827, 5.436, 6.511], [10.008, 3.358, 8.967], [3.884, 8.574, 8.49], [6.663, 7.738, 5.29], [9.736, 9.102, 3.713], [3.814, 2.782, 6.739], [10.074, 1.282, 6.988], [7.922, 2.566, 7.483], [7.808, 2.908, 0.037], [0.317, 8.673, 1.13], [3.517, 5.869, 7.43], [1.29, 1.114, 1.006], [9.657, 6.692, 2.923], [0.494, 4.637, 4.247], [4.519, 1.426, 4.805], [4.977, 3.952, 8.639]], "Sc": [[8.48, 8.868, 5.177], [1.87, 7.647, 9.411]], "Si": [[8.404, 3.458, 8.738], [0.413, 0.002, 0.21], [0.218, 6.223, 4.545], [8.081, 1.572, 0.905], [3.706, 4.294, 2.602], [3.185, 1.716, 5.697], [1.395, 3.821, 8.58], [0.961, 0.032, 7.336], [2.57, 2.033, 0.642], [9.39, 8.319, 2.372], [9.698, 7.37, 7.158], [5.856, 6.279, 5.16], [4.054, 9.861, 7.504], [8.615, 1.725, 6.28], [8.492, 2.76, 3.527], [4.766, 7.721, 9.704], [7.623, 6.367, 9.209], [6.512, 4.082, 3.11], [1.816, 4.86, 1.227], [5.035, 5.437, 7.932], [6.425, 9.456, 1.938], [2.019, 5.897, 6.747], [3.136, 6.165, 4.022], [5.186, 0.543, 0.133], [0.762, 3.455, 5.361], [5.294, 8.619, 4.812], [8.936, 5.421, 1.769], [4.101, 2.6, 8.304], [6.156, 1.135, 4.534]]}}, "run_times": ["a learned potential's quench at 7 K/ps in LAMMPS, 4 melts to a run, 4 runs (400 to 403 atoms): 3,263 to 4,402 s each on 4 vCPUs (AMD EPYC, Intel Xeon).", "a learned potential's quench of 6 small cells in LAMMPS (79 atoms): 326 s on 4 vCPUs (AMD EPYC).", "r²SCAN relaxation, 6 runs (79 to 84 atoms): 19 to 74 s each on 16 vCPUs (Intel Xeon).", "r²SCAN single point, 6 runs (79 to 84 atoms): 7 to 24 s each on 16 vCPUs (Intel Xeon).", "HSE06 single point, 6 runs (79 to 84 atoms): 14 to 44 s each on 16 vCPUs (Intel Xeon)."]}